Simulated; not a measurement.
{"formula": "FrRbSO4", "space_group": "P3m1", "property": "effective masses", "method": {"name": "r²SCAN without spin–orbit coupling or phonons, as the bare bands' conductivity masses, averaged over each edge's carriers at 300 K", "program": "The DFT code and BoltzTraP2 26.3.1"}, "notes": ["A carrier's mass is the harmonic mean over directions.", "The distance to the next band is the least at one k-point, among the states within 0.1 eV of the edge.", "Spin–orbit coupling on its heavy atoms can change the masses markedly.", "The remaining notes are on the crystal's structure and ground state.", "Nearly all the compounds of Fr from which the hull is built are copies of like elements' compounds, so a missing competing phase is likelier than usual.", "The gap in r²SCAN is typically 20 to 30% too narrow, by our tests."], "caution": "Some of these results are doubtful; see the notes after them.", "values": {"electron_mass_mₑ": 0.43, "electron_masses_by_direction_mₑ": {"in the ab plane": 0.43, "along c": 0.42}, "electron_density_of_states_mass_mₑ": 0.43, "effective_density_of_conduction_states_at_300_K_per_cm3": 7e+18, "conduction_bottom_at": "Γ", "distance_to_the_next_conduction_band_eV": 1.54, "hole_mass_mₑ": 7.7, "hole_masses_by_direction_mₑ": {"in the ab plane": 11, "along c": 4.7}, "hole_density_of_states_mass_mₑ": 9.1, "effective_density_of_valence_states_at_300_K_per_cm3": 6.9e+20, "valence_top_at": "K", "distance_to_the_next_valence_band_eV": 0.0}, "structure": {"cell": {"a": 6.307, "c": 8.173}, "sites": [["Fr", "1a", 0, 0, 0], ["Fr", "1b", "1/3", "2/3", 0.314], ["Rb", "1a", 0, 0, 0.4992], ["Rb", "1c", "2/3", "1/3", 0.7035], ["S", "1b", "1/3", "2/3", 0.7659], ["S", "1c", "2/3", "1/3", 0.2315], ["O", "1b", "1/3", "2/3", 0.9455], ["O", "1c", "2/3", "1/3", 0.0512], ["O", "3d", 0.2052, 0.7948, 0.7024], ["O", "3d", 0.7945, 0.2055, 0.295]], "relaxed_in": "r²SCAN", "starting_structure": "a guess, made by putting other elements into another crystal's structure, with its cell estimated from like compounds, by learned potentials and a fit to DFT's volumes"}, "ground_state": {"method": "r²SCAN", "program": "dft", "energy_above_hull_meV_per_atom": 23, "magnetic_order": "none"}, "notes_on_the_results": {"on_the_method": {"known_error": "We have no test on bands as narrow as its holes', whose masses depend strongly on the functional, and whose real carriers often hop as small polarons, while in our tests the electrons' masses of 12 semiconductors were 8% off HSE06's."}}, "run_times": {"this_property": ["r²SCAN single point with band energies (14 atoms, 36 k-points, bands at 31 k-points): 42 s on 4 vCPUs (Intel Xeon).", "r²SCAN single point with band energies, 4 runs (14 atoms, 36 k-points): from 19 s (bands at 64 k-points) to 78 s (bands at 320 k-points) on 16 vCPUs (Intel Xeon), summing to 3.6 min.", "BoltzTraP2, band interpolation and Boltzmann transport (14 atoms, 7 bands, 204 irreducible k-points): 4 s on 4 vCPUs (AMD EPYC).", "Together these used 61 vCPU-minutes."]}}